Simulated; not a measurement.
{"formula": "Ra2SrReO6", "space_group": "R-3", "property": "Bader charges", "method": {"name": "r²SCAN, with Bader's analysis of the density", "program": "our DFT code", "known_error": "In our tests on over 100 crystals, our DFT code's and VASP's mean charges of an element differed by 0.01 e in the median, and by about 0.3 e at most, in perchlorates, where our DFT code's match a calculation with all the electrons."}, "notes": ["A Bader charge is not an oxidation state: in a salt it's usually smaller, and in an alloy it also counts how the atoms share the space.", "Our own script averages the atoms' charges, and gives any maximum of the density on a bond between two like atoms of a non-metal or metalloid to those atoms.", "The values leave out spin–orbit coupling.", "The remaining notes are on the crystal's structure and ground state.", "Nearly all the compounds of Ra from which the hull is built are copies of like elements' compounds, so a missing competing phase is likelier than usual.", "The magnetic orders were compared without spin–orbit coupling, which is strong on Re, and can change which is lowest.", "r²SCAN can choose the wrong magnetic order, or give one to a crystal that really has none."], "caution": "The crystal's structure or ground state is in some doubt; see the notes after the results.", "values": {"mean_charges_e": {"Ra": 1.63, "Sr": 1.57, "Re": 2.85, "O": -1.28}, "mean_basin_volumes_Å3": {"Ra": 26.8, "Sr": 15.2, "Re": 9.2, "O": 14.1}}, "structure": {"cell": {"a": 6.146, "c": 14.893}, "sites": [["Ra", "6c", 0, 0, 0.2505], ["Sr", "3a", 0, 0, 0], ["Re", "3b", 0, 0, 0.5], ["O", "18f", 0.0379, 0.4932, 0.2401]], "relaxed_in": "r²SCAN", "starting_structure": "a guess, made by putting other elements into another crystal's structure, with its cell estimated from like compounds, by learned potentials and a fit to DFT's volumes"}, "ground_state": {"method": "r²SCAN", "program": "our DFT code", "energy_above_hull_meV_per_atom": 0, "magnetic_order": "ferromagnetic", "kind_of_order_is_decided_in_this_method": false}, "notes_on_the_results": {"notes": ["The remaining notes are on the crystal's structure and ground state.", "The magnetic order is undecided, since the lowest states are too close to rank with confidence.", "The Re ions lie on a symmetry axis and, by a rough count from the net moment, may have their d level partly filled, and no run started from a Jahn–Teller distortion that alternates from ion to ion. So r²SCAN could have missed a gap that needs such a distortion, or an order of the orbitals or charges.", "Without a U, the gap in r²SCAN of a compound with moments on an open d shell can be several times too narrow."]}, "run_times": {"this_property": ["Our DFT code, r²SCAN single point with Bader charges (10 atoms, 8×8×8 k-mesh, spin-polarised): 33 s on 16 vCPUs (Intel Xeon)."]}}